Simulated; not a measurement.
{"property": "binding of a point defect to a dislocation", "host": "Al", "host_structure": "fcc", "dislocation": "1/2⟨110⟩ 60° dislocation", "burgers_vector": "1/2⟨110⟩, 2.84 Å long", "line": "⟨110⟩", "glide_plane": "{111}", "defect": "Ru in place of Al", "series": ["Substitutes for Al, and its vacancy, at the 1/2⟨110⟩ 60° dislocation in Al, by defect", "Ru in place of Al at the dislocations of Al, by dislocation", "Substitutional Ru at the 1/2⟨110⟩ 60° dislocation in fcc elements, by host"], "definition": "The defect's energy in the perfect crystal less that at its best place found at the core, each over the same cell without it, so that a positive value means attraction. The defect is defined by the atoms added and removed, and may take any shape.", "cell": "A periodic cell of 630 atoms, 8.5 Å long along the line, has two straight dislocations of opposite sign. Each lies 24 Å from the nearest other, and the cell was strained to cancel its mean normal stresses across the line, which leaves shear stresses of up to 0.4 GPa. Like dislocations repeat every 43 Å on a glide plane, which makes a split or spread core narrower than a lone one. One dislocation takes the defect.", "method": "Plane-wave PAW DFT in our DFT code, at 0 K, with no vibrations or spin–orbit coupling. Every run has a cutoff of 330 eV (the middle of its fade, and below the program's default for many elements) and Gaussian smearing of 0.25 eV. PBEsol relaxed the structures, at its own lattice. The values in r²SCAN and RPBE are single points on those, scaled to each one's own volume. Each supercell's energy follows our DFT code's search for lower electronic states, magnetic ones included. The reference is a perfect supercell of 243 atoms with the same length along the line. Forces are under 0.02 eV/Å, with the atoms over 11 Å across the line from the defect held, on a 1×1×2 k-mesh that is shifted by a quarter step. Half-shifted meshes of 2×2×7 and 3×3×7 in the two cells, run from the same moments with no new search, change PBEsol's binding by +0.11 eV, which is added to each method's value. They also decide between places within 0.08 eV.", "search": "At the core the learned potential PET-MAD made 39 relaxations, from unlike sites and from random leaps. DFT relaxed 5 structures: the lowest of those and some sites picked for their strain or bonding. The perfect crystal was searched likewise, with 1 in DFT.", "known_errors": "This kind of calculation narrowly missed its check against measurements. r²SCAN gave 9 of 13 bindings within a factor of 1.5 (median error 18%), while H in Al, N in Fe, O in Ta and Ag in Al were 36 to 70% too weak. Differences between like cases had 13 of 16 signs right, but a median error of 53%, where 50% was allowed. That covers only the hosts Al, Fe, Ni, Cu, Ag, Ta and W. In a test with embedded-atom potentials, this cell bound a vacancy 15% more strongly in Al and 26% more strongly in Cu than a cell over twice as wide. In 5 DFT repeats, a line at least half as long again changed the binding by 0.015 eV (3%) on average. In 11 random cases, a search twice as wide and from another seed changed none by over 0.03 eV (3%). On nine bindings in Al, Cu, Mo and W, eight of them in smaller cells, r²SCAN in VASP differed by 0.012 eV (2%) on average, and by at most 0.035 eV (9%). On 27 in Al, Nb and Ta it differed by 0.029 eV (4%) on average, and most for Fe, whose moments differed too: by 0.12 eV (14%) in Ta, and by 0.23 eV in Nb, where our DFT code found no binding. In 58 tests of r²SCAN, PBEsol and RPBE on small cells, these settings gave forces within 0.5% of those at 600 eV with the default cores.", "binding_energy_eV": {"PBEsol": 0.25, "r²SCAN": 0.21, "RPBE": 0.24}, "agreement": "All find attraction. They span 0.04 eV, or 17% of their mean size.", "by_place": {"about": "PBEsol's binding at each unlike place that it relaxed, on the relaxations' mesh, plus the finer meshes' change of the best place's binding. So the other rows can be 0.1 eV off.", "columns": ["x from the core's middle (Å)", "y", "the clean site's volume (% over the crystal's)", "nearest atoms", "binding (eV)"], "rows": [[-2.6, -1.1, -2.3, "11 Al at 2.62–2.79 Å", 0.25], [-0.2, -1.2, -1.8, "11 Al at 2.60–2.80 Å", 0.18], [-1.9, -3.4, -2.6, "12 Al at 2.68–2.85 Å", 0.05], [6.2, -12.6, -0.1, "12 Al at 2.72–2.78 Å", 0.04, "between the dislocations"], [-3.0, 1.5, 8.2, "12 Al at 2.63–3.02 Å", -0.33]]}, "structures_in_PBEsol": {"about": "Of the main states. Atoms are given in Å from the guest, with z along the line, and at the core y normal to {111}. The crystal's nearest neighbours are 2.84 Å apart. A Löwdin charge depends on its basis, and suits only a comparison of the two places.", "clean_core": {"atoms_unlike_the_crystal's_by_common_neighbour_analysis_in_2.84_ang_of_line": {"hcp": 4, "other": 4}}, "at_the_core": {"ang_from_the_core's_middle": 2.9, "side": "the extra half-plane's (compressed)", "clean_site's_Voronoi_volume_percent_over_the_crystal's": -2.3, "nearest_atoms": "11 Al at 2.62–2.79 Å", "ang_off_its_site": 0.12, "host_atoms_that_moved_over_0.3_bonds": 0, "Lowdin_charge_e": 0.17, "moment_added_to_the_cell_muB": 0.0, "atoms": ["Ru 0.00 0.00 0.00", "Al 2.24 0.17 1.34", "Al -2.25 0.29 -1.32", "Al 2.24 0.18 -1.36", "Al -1.61 -2.09 -0.03", "Al -2.24 0.27 1.41", "Al 0.75 -2.20 1.31", "Al 0.03 2.35 -1.27", "Al 0.74 -2.19 -1.44", "Al 0.03 2.35 1.45", "Al -0.02 0.05 -2.76", "Al -0.01 0.02 2.79", "Al -2.72 2.65 0.13", "Al 3.16 -2.26 -0.13", "Al 2.94 2.54 0.15", "Al -1.66 -2.20 2.83", "Al -1.65 -2.20 -2.89"]}, "in_the_perfect_crystal": {"nearest_atoms": "12 Al at 2.75–2.77 Å", "ang_off_its_site": 0.0, "host_atoms_that_moved_over_0.3_bonds": 0, "Lowdin_charge_e": 0.21, "moment_added_to_the_cell_muB": 0.0, "atoms": ["Ru 0.00 0.00 0.00", "Al -2.38 0.00 1.38", "Al 2.38 0.00 -1.38", "Al 0.79 -2.24 1.38", "Al -0.79 2.24 -1.38", "Al -0.79 2.25 1.39", "Al 0.79 -2.25 -1.39", "Al -1.59 -2.25 0.00", "Al 1.59 2.25 0.00", "Al 2.38 0.00 1.38", "Al -2.38 0.00 -1.38", "Al 0.00 0.00 2.77", "Al 0.00 0.00 -2.77", "Al -1.65 -2.34 2.86", "Al 1.66 2.33 -2.86", "Al 1.65 2.34 2.86", "Al -1.65 -2.34 -2.86", "Al -3.31 2.33 0.00", "Al 3.31 -2.33 0.00"]}}, "run_times": ["PBEsol relaxation of the host alone in the dipole's cell, with a search for lower electronic states, in our DFT code (630 atoms): 513 s on 32 vCPUs (AMD EPYC).", "a search of a defect's sites and shapes, with the learned potential PET-MAD, 2 runs (243 to 630 atoms): 94 to 137 s each on 16 vCPUs (AMD EPYC).", "PBEsol relaxation of the defect in the dipole's cell, with a search for lower electronic states, in our DFT code, 5 runs (630 atoms): 575 to 3,385 s each on 32 vCPUs (AMD EPYC, Intel Xeon).", "PBEsol single point of the host alone in the dipole's cell, on a finer mesh, in our DFT code (630 atoms): 22 s on one H100.", "PBEsol single point of the defect in the dipole's cell, on a finer mesh, in our DFT code, 2 runs (630 atoms): 26 s each on one H100.", "r²SCAN single point of the defect in the dipole's cell, with a search for lower electronic states, in our DFT code (630 atoms): 45 s on one H100.", "r²SCAN single point of the host alone in the dipole's cell, with a search for lower electronic states, in our DFT code (630 atoms): 591 s on 32 vCPUs (AMD EPYC).", "RPBE single point of the defect in the dipole's cell, with a search for lower electronic states, in our DFT code (630 atoms): 31 s on one H100.", "RPBE single point of the host alone in the dipole's cell, with a search for lower electronic states, in our DFT code (630 atoms): 409 s on 32 vCPUs (AMD EPYC).", "PBEsol relaxation of the host alone in the perfect supercell, with a search for lower electronic states, in our DFT code (243 atoms): 136 s on 8 vCPUs (AMD EPYC).", "PBEsol relaxation of the defect in the perfect supercell, with a search for lower electronic states, in our DFT code (243 atoms): 557 s on 8 vCPUs (Intel Xeon).", "PBEsol single point of the host alone in the perfect supercell, on a finer mesh, in our DFT code (243 atoms): 67 s on 32 vCPUs (AMD EPYC).", "PBEsol single point of the defect in the perfect supercell, on a finer mesh, in our DFT code (243 atoms): 111 s on 32 vCPUs (AMD EPYC).", "r²SCAN single point of the defect in the perfect supercell, with a search for lower electronic states, in our DFT code (243 atoms): 470 s on 8 vCPUs (AMD EPYC).", "r²SCAN single point of the host alone in the perfect supercell, with a search for lower electronic states, in our DFT code (243 atoms): 176 s on 8 vCPUs (AMD EPYC).", "RPBE single point of the defect in the perfect supercell, with a search for lower electronic states, in our DFT code (243 atoms): 754 s on 8 vCPUs (Intel Xeon).", "RPBE single point of the host alone in the perfect supercell, with a search for lower electronic states, in our DFT code (243 atoms): 156 s on 8 vCPUs (AMD EPYC)."]}